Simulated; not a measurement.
{"reaction": "ScCl3 + Ga(CH3)3 → Sc(CH3)Cl2 + Ga(CH3)2Cl", "what": "Exchange of ligands in the gas: Cl on Sc changes places with CH3 on the Ga of Ga(CH3)3.", "about": "One reaction of two uncharged molecules in the gas. The first is a precursor for atomic layer or chemical vapour deposition, a fragment of one or the product of its earlier exchanges, and the other a co-reactant, etchant, by-product or radical that it may meet. Such reactions run where doses overlap, and are only analogues of those on a surface. The reaction was listed by rule, so the same pair may react faster in another way, and its molecules may never have been made. Each is taken as a monomer, though some, such as BH3 and many of Al's, dimerise. Formulas show which atoms are joined, and no multiple bonds.", "method": {"program": "PySCF 2.15.1, in Gaussian basis sets with density fitting. Elements beyond Kr have scalar-relativistic core potentials, and lighter ones no relativity.", "search": "The learned potential OrbMol-v2 searched each molecule's shapes, conformers and spins. It sought the path from random guesses with the bonds half made, and by drawing the free molecules together, and followed each saddle down on both sides. Isomers of one complex are taken to interconvert freely.", "structures": "The lowest few forms of each molecule and the lowest path's saddles were relaxed in ωB97X-D3(BJ), in def2-TZVP with def2-SVP on C and H. So were that path's intermediates, and the reactants' complex and the deepest one where the potential binds them by over 34 kJ/mol, in one whole spin. That functional also gave the harmonic vibrations (by finite differences), the dipoles, the Mayer bond orders and the Hirshfeld charges, whose free atoms are spherical, spin-restricted Hartree–Fock ones.", "energies": "Single points on those structures in def2-TZVPD, with no counterpoise correction. ωB97M-V is the main method, and each molecule has the spin that is lowest in it. Open shells are unrestricted, and so is a singlet saddle, pair's complex or molecule with a partly filled d shell, where ωB97X-D3(BJ) finds that lower. Those states were tested for stability only in that functional, from which the others start. The d⁰ molecules of Cr, Ru and Os were tested too, unless a doubt says otherwise, but are taken as open shells only where all four functionals prefer that by 8 kJ/mol or more, since exact exchange favours it. Other singlet molecules are restricted and untested. r²SCAN has no exact exchange, and usually puts barriers too low. Spin–orbit coupling is left out, but for the levels of free O, OH and halogen atoms, which are from separate first-order PBE0 runs in our DFT code.", "CCSD(T)": "On restricted Hartree–Fock orbitals with a frozen core, in def2-TZVPP, plus MP2's change on going to def2-QZVPP. It isn't extrapolated to a complete basis. Transition metals' outer s and p shells, and the d shells of Ga to Br and In to I, are correlated in these valence bases with no counterpoise correction, which overbinds their saddles and complexes (by up to 26 kJ/mol, or 39%, in a few tests in MP2).", "thermal_terms": "Ideal gases at 1 bar, of rigid rotors with unscaled harmonic vibrations, each in one conformer. The entropy of modes under about 100 cm⁻¹ is damped by Grimme's formula. All the methods share these terms.", "rates": "Transition-state theory from the free reactants over each saddle, with Eckart's tunnelling. That is in series with their meeting, as hard spheres 5 Å across, and with the products' parting, by detailed balance with such a meeting (or for a single product, with its falling apart at kT/h). They're forward rates, in the limit of high pressure, with any complex in a steady state. An error of 10 kJ/mol changes one eightfold at 300 °C. The shared entropies' error can be tenfold too, and isn't in the spread."}, "known_errors": ["Against measurements on small molecules, ωB97M-V missed three of our five marks. Its reaction enthalpies are off by 7 kJ/mol on average (8%) in 27 cases with no transition metal, which passed, and by 20 (24%) in 14 with one, which missed. Its 16 rates of abstraction are off threefold on average, which passed. Its 12 other rates are off twentyfold, and their changes between like cases by 106%, which missed. The worst are its only two of transition metals: Ti(NMe2)4 with NH3 is ten million times too slow, for no known reason, and Fe(CO)4 with H2, which changes spin, 20,000 times too fast. Its 20 activation energies are off by 7 kJ/mol (42%), which missed. In that order CCSD(T), which lacks that Ti case, is off by 6%, 16%, elevenfold, eightfold and 21%. Four more cases have no calculated rate. Nearly all the rates are of silanes and germanes, and none is of Mo, W, Ru, Rh or Ir, nor of an exchange between centres, a silylation, an addition to an oxo or a transfer of O.", "In 47 random cases with a rate, most of them small, a separate search from other random starts gave one over ten times higher in 1 (2%), by 300,000 times, and over ten times lower in 2.", "DFT refines only the potential's lowest saddle for a stage, unless that fails. "], "molecules": {"ScCl3": {"spin": "singlet", "reacting_bonds": ["Sc–Cl 2.27 Å, order 1.09"], "charges_e": ["Sc +0.70"], "dipole_D": 0.01, "symmetry_number": 6}, "Ga(CH3)3": {"spin": "singlet", "reacting_bonds": ["Ga–C 1.97 Å, order 1.03"], "charges_e": ["Ga +0.52"], "dipole_D": 0.0, "symmetry_number": 6}, "Sc(CH3)Cl2": {"spin": "singlet", "reacting_bonds": ["Sc–C 2.14 Å, order 1.06"], "charges_e": ["Sc +0.73"], "dipole_D": 1.59, "symmetry_number": 2}, "Ga(CH3)2Cl": {"spin": "singlet", "reacting_bonds": ["Ga–Cl 2.17 Å, order 1.04"], "charges_e": ["Ga +0.53"], "dipole_D": 2.94, "symmetry_number": 2}}, "reaction_enthalpy_at_298_K_kJ_mol": {"ωB97M-V": 63.8, "PW6B95-D3(BJ)": 65.6, "PBE0-D3(BJ)": 65.3, "r²SCAN-D4": 67.8, "CCSD(T)": 71.9, "range": "8.1 kJ/mol, 12% of their mean size", "signs": "agree"}, "of_which_zero_point_kJ_mol": -3.5, "reaction_entropy_at_298_K_J_mol_K": 24.1, "ωB97M-V_reaction_free_energy_at_1_bar_kJ_mol": {"100 °C": 54.8, "200 °C": 52.2, "300 °C": 49.6, "400 °C": 46.9}, "paths": [{"whole_spin": "singlet", "tries": 64, "path": "The lowest found. A lower one may exist.", "stages": [{"no_barrier": "On the potential the free reactants can fall together into an intermediate with both the old and the new bonds with no barrier. ωB97X-D3(BJ) single points at 24 places on that approach, from +2 to -159 kJ/mol over those molecules in their lowest spins, show none over 4 kJ/mol, though one between two of them wouldn't show, and that functional and basis tend to bind more than ωB97M-V does."}, {"no_barrier": "On the potential the free products can fall together into an intermediate with both the old and the new bonds with no barrier. ωB97X-D3(BJ) single points at 23 places on that approach, from +2 to -228 kJ/mol over those molecules in their lowest spins, show none over 4 kJ/mol, though one between two of them wouldn't show, and that functional and basis tend to bind more than ωB97M-V does."}], "lowest_complexes_found": [{"what": "an intermediate with both the old and the new bonds", "enthalpy_over_the_free_reactants_at_298_K_kJ_mol": {"ωB97M-V": -118.9, "PW6B95-D3(BJ)": -118.9, "PBE0-D3(BJ)": -122.9, "r²SCAN-D4": -125.5, "range": "6.6 kJ/mol, 5% of their mean size", "signs": "agree"}, "entropy_at_298_K_J_mol_K": -173.2, "parting": ["Sc–Cl 2.37 Å, order 0.78", "Ga–C 2.12 Å, order 0.57"], "forming": ["Sc–C 2.27 Å, order 0.61", "Ga–Cl 2.46 Å, order 0.34"], "charge_on_the_first_reactants_atoms_e": -0.13}]}], "rates": {"no_saddle": "The methods enter only by the reaction's free energy, so their agreement says nothing of the rate's error.", "°C": [100, 200, 300, 400], "log10_rate_constant_cm3_per_molecule_and_s": {"ωB97M-V": [-17.2, -15.3, -14.0, -13.1], "PW6B95-D3(BJ)": [-17.5, -15.5, -14.2, -13.2], "PBE0-D3(BJ)": [-17.4, -15.4, -14.1, -13.2], "r²SCAN-D4": [-17.8, -15.7, -14.4, -13.4], "CCSD(T)": [-18.4, -16.2, -14.7, -13.7], "range": [1.2, 0.9, 0.7, 0.6]}, "ωB97M-V_log10_chance_per_collision": [-7.7, -5.8, -4.5, -3.6], "ωB97M-V_limited_at_300_°C_by": "the products' parting, so this is only a ceiling, and the need to line up can make the real rate far lower"}, "run_times": ["search over shapes, conformers and spins, with the learned potential OrbMol-v2, 4 runs (4 to 13 atoms): 12 to 24 s each on 4 vCPUs (AMD EPYC, Intel Xeon).", "ωB97X-D3(BJ) relaxations and vibrations, and single points in four functionals, in PySCF, 2 runs (4 to 7 atoms): 77 to 157 s each on 8 vCPUs (AMD EPYC).", "ωB97X-D3(BJ) relaxations and vibrations, and single points in four functionals, in PySCF, 2 runs (10 to 13 atoms): 248 to 341 s each on 4 vCPUs (Intel Xeon).", "search for a reaction's path, with the learned potential OrbMol-v2 (17 atoms): 403 s on 16 vCPUs (Intel Xeon).", "ωB97X-D3(BJ) single points along a path, in PySCF, 2 runs (17 atoms): 544 to 621 s each on 8 vCPUs (AMD EPYC).", "ωB97X-D3(BJ) relaxation of a complex, its vibrations, and single points in four functionals, in PySCF (17 atoms): 2,734 s on 8 vCPUs (AMD EPYC).", "CCSD(T) in a triple-zeta basis, and MP2 in that and a quadruple-zeta one, in PySCF, 4 runs (4 to 13 atoms): 182 to 567 s each on 8 vCPUs (AMD EPYC, Intel Xeon)."]}